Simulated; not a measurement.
{"series": "The size of Ni on a site of Hf in crystals with a gap, at the charge 0", "what_changes": "the host", "about": "These values are gathered from the members' own records, and the series may have further members that aren't given here. A pair of members is compared in the methods that have both. The methods disagree on it if two put it in opposite orders, each by more than any stated margin, and it's otherwise too close to tell if one is within that margin. Signs are counted likewise. A percentage is null where the mean size is within the margin. Agreement between methods doesn't show that they're right.", "quantities": [{"quantity": "the relaxation volume, in Å³", "methods_and_checks": ["Plane-wave PAW DFT, from supercells' stresses, with each method on its own lattice. Against measurements, and as a share of their mean size, HSE06 missed the volumes of 12 dopants in Si, Ge, GaAs and diamond by 20% on average, the pressure shifts of 16 levels in Si, Ge, GaAs and InP by 19%, and the traceless dipoles of 6 defects in Si and diamond by 26%, with every clear sign right. Most of those levels' shifts are largely the band's own. No other host was checked, and so no oxide or nitride."], "members": [{"member": "monoclinic HfO2", "HSE06": -1.6, "DD-r²SCAN": -0.7, "r²SCAN": -1.2}, {"member": "zircon-type HfSiO4", "HSE06": 2.3, "DD-r²SCAN": 1.3, "r²SCAN": 1.3}], "agreement": {"margin": 0.7, "all methods": {"on_each_member's_sign": {"agree": 1, "disagree": 0, "too_close_to_tell": 1}, "on_each_pair's_order": {"agree": 1, "disagree": 0}}, "DD-r²SCAN against HSE06": {"on_each_member's_sign": {"agree": 1, "disagree": 0, "too_close_to_tell": 1}, "on_each_pair's_order": {"agree": 1, "disagree": 0}, "mean_difference": -0.05, "mean_absolute_difference_as_percent_of_the_mean_size": 48.7, "mean_absolute_difference_in_changes_between_members_as_percent_of_their_mean_size": 48.7}, "r²SCAN against HSE06": {"on_each_member's_sign": {"agree": 2, "disagree": 0}, "on_each_pair's_order": {"agree": 1, "disagree": 0}, "mean_difference": -0.3, "mean_absolute_difference_as_percent_of_the_mean_size": 35.9, "mean_absolute_difference_in_changes_between_members_as_percent_of_their_mean_size": 35.9}}}]}